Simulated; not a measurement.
{"material": "C2/m As₂Te₃(201) on F-43m ZnSe(110)", "family": "junctions of semiconductors and insulators", "design": {"substrate": "ZnSe", "film": "As2Te3", "fit": 1}, "method": "One abrupt interface between two stoichiometric slabs in vacuum, at 0 K, with the film strained to the substrate. Indices are on the axes of each space group's standard setting. Each crystal was relaxed beforehand in r²SCAN+rVV10 in VASP. The learned potential PET-MAD ranked its faces and endings, and with D3 chose the arrangement, and but for magnetic metals and some other magnets set the film's thinning and inner displacements and each slab's far face, which DFT holds as they are. r²SCAN+rVV10 in our DFT code (PAW, 480 eV, dipole correction) relaxed up to 6 Å on each side of the interface, and the same atoms of each slab alone, for up to three pairs of endings. The values are those of the pair with the highest work of separation less the cost of its two cuts, which is the potential's less what the bare slabs gain in DFT. Band edges are those of the unstrained bulk crystals in HSE06, plus any spin–orbit shift from r²SCAN in VASP, lined up by the atoms' potentials in each slab's middle, and followed to the interface along any field there.", "check_against_measurements": {"summary": "The valence offsets were compared with published measurements on 103 pairs, whatever face was measured, and the conduction offsets on 40, many of them derived from measured gaps. They were 0.91 and 0.93 eV off (root mean square). Half of the valence offsets were within 0.38 eV, but 19 missed by over 1 eV, and the worst by 3.9 eV. Sorted afterwards, those with a face that is said to be made neutral by a partly filled plane, or with a warning of a field, did no better than predicting no change, and those with a gap of over 6 eV were about 1.2 eV off. The work and the dipole are unchecked. About a fifth of the library was added after this comparison: most of its magnets, ordered alloys and semimetals, every crystal of over 24 atoms, and those with Pr, Nd or a noble gas.", "properties": {"valence offset": {"bar": "missed, with a mean error in a change of 0.92 eV, against a bar of 0.35 and 1.76 for predicting no change", "least_change_taken_as_resolved": "0.95 eV"}, "conduction offset": {"bar": "missed, with a mean error in a change of 0.70 eV, against a bar of 0.35 and 1.42 for predicting no change", "least_change_taken_as_resolved": "0.95 eV"}}}, "known_limit": "Our DFT code often warns that a k-mesh, which is shifted off Γ, lacks the crystal's symmetry. For 107 bulk crystals with that warning, the HSE06 gaps were within 0.1 eV of VASP's. Its effect on the slabs is untested.", "warnings": ["Spin–orbit coupling may close or invert As₂Te₃'s gap, which these edges don't allow for, so they may be out by a few tenths of an eV.", "Nothing tests how far the two crystals would react in time, or whether this interface could be grown. Other faces, endings or oxygen contents can give very different values."], "substrate": {"formula": "ZnSe", "space_group": "F-43m", "lattice_lengths_A": [5.645, 5.645, 5.645], "face": "(110)", "cells_in_the_ending": 1, "outer_planes_before_relaxing": "ZnSe, ZnSe at 2.0 Å", "on_the_relaxed_bare_face": "each element's outermost atom lies at a depth of 0.0 Å for Se and 0.6 Å for Zn", "hse06_gap_eV": 2.34, "r2scan_rvv10_gap_without_spin_orbit_coupling_eV": 1.87, "spin_orbit_coupling_included": true, "bare_ionisation_energy_eV": 6.18, "bare_electron_affinity_eV": 3.83}, "film": {"formula": "As2Te3", "space_group": "C2/m", "lattice_lengths_A": [14.653, 4.022, 10.022], "face": "(201)", "cells_in_the_ending": 1, "outer_planes_before_relaxing": "Te, Te at 0.6 Å, AsTe at 1.3 Å, As at 1.9 Å", "on_the_relaxed_bare_face": "each element's outermost atom lies at a depth of 0.0 Å for Te and 1.3 Å for As", "note": "The lattice lengths are the unstrained crystal's, and the bare levels the strained film's.", "hse06_gap_eV": 0.67, "r2scan_rvv10_gap_without_spin_orbit_coupling_eV": 0.57, "spin_orbit_coupling_included": true, "bare_ionisation_energy_eV": 4.95, "bare_electron_affinity_eV": 4.29}, "fit": "3 cells of As₂Te₃(201) on 7 of ZnSe(110), with [010] along [1-1-4], in 157.7 Å² and 260 atoms; the film is strained by +3.8% and −2.2% in the plane and +0.7% along its normal", "values": {"valence_offset_eV": 0.85, "conduction_offset_eV": -0.83, "work_of_separation_J_per_m2": 0.18, "shortest_distance_across_A": 2.81, "interface_dipole_eV": -0.38, "alignment": "straddling (type I), with the lower conduction edge in As₂Te₃ and the higher valence edge in As₂Te₃"}, "standard_errors": {}, "definitions": {"valence_offset_eV": "The film's valence edge less the substrate's.", "conduction_offset_eV": "The film's conduction edge less the substrate's.", "work_of_separation_J_per_m2": "The energy to part the interface into two relaxed slabs, with the film still strained.", "shortest_distance_across_A": "The shortest distance between an atom of the substrate and one of the film.", "interface_dipole_eV": "How far joining raises the film's levels against the substrate's, from where a common vacuum level puts them."}, "search": ["the learned potential PET-MAD, with D3's dispersion, relaxed 32 placings, and has a work of separation of 0.21 J/m² for this one", "ZnSe ends, before relaxing and in one cell of its face, in ZnSe, ZnSe at 2.0 Å", "As₂Te₃ ends, before relaxing and in one cell of its face, in Te, Te at 0.6 Å, AsTe at 1.3 Å, As at 1.9 Å"], "other_endings": [], "bonding": "shortest distance across 2.81 Å (Te–Zn, the film's atom first); contacts within 1.17 times their covalent radii and 0.7 Å of both atoms' shortest: Te–Zn 0.6 per nm² at 2.81 Å", "structure": {"cell_A": [[3.991, 11.289, 0.0], [-11.974, 5.645, 0.0], [0.0, 0.0, 56.0]], "symbols": "Zn Se Zn Se Zn Se Zn Se Zn Se Zn Se Zn Se Zn Se Zn Se Zn Se Zn Se Zn Se Zn Se Zn Se Zn Se Zn Se Zn Se Zn Se Zn Se Zn Se Zn Se Zn Se Zn Se Zn Se Zn Se Zn Se Zn Se Zn Se Zn Se Zn Se Zn Se Zn Se Zn Se Zn Se Zn Se Zn Se Zn Se Zn Se Zn Se Zn Se Zn Se Zn Se Zn Se Zn Se Zn Se Zn Se Zn Se Zn Se Zn Se Zn Se Zn Se Zn Se Zn Se Zn Se Zn Se Zn Se Zn Se Zn Se Zn Se Zn Se Zn Se Zn Se Zn Se Zn Se Zn Se Zn Se Zn Se Zn Se Zn Se Zn Se Te Te As Te As As Te As Te Te Te Te As Te As As Te As Te Te Te Te As Te As As Te As Te Te Te Te As Te As As Te As Te Te Te Te As Te As As Te As Te Te Te Te As Te As As Te As Te Te Te Te As Te As As Te As Te Te Te Te As Te As As Te As Te Te Te Te As Te As As Te As Te Te Te Te As Te As As Te As Te Te Te Te As Te As As Te As Te Te Te Te As Te As As Te As Te Te", "substrate_atoms": 140, "positions_from_the_learned_potential_A": [[-5.99, 8.88, 7.53], [-3.99, 10.0, 6.89], [-7.98, 5.63, 8.96], [-5.99, 7.05, 9.06], [-5.99, 8.48, 11.06], [-7.98, 9.9, 11.02], [-7.98, 5.64, 13.03], [-5.99, 7.06, 13.03], [-5.99, 8.47, 15.03], [-7.98, 9.88, 15.03], [-7.98, 5.64, 17.02], [-5.99, 7.06, 17.02], [-5.99, 8.47, 19.02], [-7.98, 9.88, 19.02], [-7.97, 5.64, 21.0], [-5.98, 7.05, 20.98], [-5.93, 8.56, 22.9], [-7.98, 9.9, 22.96], [-7.95, 6.05, 24.49], [-5.93, 7.24, 24.9], [-5.99, 14.53, 7.53], [-7.99, 4.36, 6.89], [-7.98, 11.28, 8.96], [-5.99, 12.7, 9.06], [-5.99, 14.12, 11.06], [-7.98, 15.54, 11.02], [-7.98, 11.29, 13.03], [-5.99, 12.7, 13.03], [-5.99, 14.11, 15.03], [-7.98, 15.52, 15.03], [-7.98, 11.29, 17.02], [-5.99, 12.7, 17.02], [-5.99, 14.11, 19.02], [-7.98, 15.52, 19.02], [-8.0, 11.32, 20.97], [-5.98, 12.7, 21.0], [-5.98, 14.1, 23.01], [-7.99, 15.52, 22.99], [-8.03, 11.69, 24.54], [-6.06, 12.88, 25.07], [-2.0, 8.88, 7.53], [-0.0, 10.0, 6.89], [-3.99, 5.63, 8.96], [-2.0, 7.05, 9.06], [-1.99, 8.48, 11.06], [-3.99, 9.9, 11.02], [-3.99, 5.64, 13.03], [-2.0, 7.06, 13.03], [-2.0, 8.47, 15.03], [-3.99, 9.88, 15.03], [-3.99, 5.64, 17.02], [-2.0, 7.06, 17.02], [-2.0, 8.47, 19.02], [-3.99, 9.88, 19.02], [-3.98, 5.63, 21.0], [-2.01, 7.08, 21.06], [-2.03, 8.47, 23.12], [-3.97, 9.96, 23.06], [-3.95, 6.02, 24.46], [-2.02, 7.17, 25.2], [-5.99, 3.24, 7.53], [-3.99, 4.36, 6.89], [-3.99, 11.28, 8.96], [-2.0, 12.7, 9.06], [-5.99, 2.83, 11.06], [-7.98, 4.25, 11.02], [-3.99, 11.29, 13.03], [-2.0, 12.7, 13.03], [-2.0, 14.11, 15.03], [-7.98, 4.23, 15.03], [-3.99, 11.29, 17.02], [-2.0, 12.7, 17.02], [-2.0, 14.11, 19.02], [-7.98, 4.23, 19.02], [-3.97, 11.3, 21.01], [-1.98, 12.72, 21.04], [-2.02, 14.01, 23.15], [-7.97, 4.2, 23.0], [-4.08, 11.45, 25.02], [-1.99, 12.72, 25.22], [-9.98, 8.88, 7.53], [-7.99, 10.0, 6.89], [-7.98, 16.92, 8.96], [-9.98, 7.05, 9.06], [-9.98, 8.48, 11.06], [0.0, 4.25, 11.02], [0.0, 0.0, 13.03], [-9.98, 7.06, 13.03], [-9.98, 8.47, 15.03], [-0.0, 4.23, 15.03], [0.0, 0.0, 17.02], [-9.98, 7.06, 17.02], [-9.98, 8.47, 19.02], [-0.0, 4.23, 19.02], [-0.01, 0.01, 20.99], [-9.97, 7.06, 21.02], [-9.97, 8.48, 23.03], [-0.01, 4.22, 23.0], [0.03, 0.38, 24.54], [-9.95, 7.2, 25.09], [1.99, 8.88, 7.53], [-7.99, 15.65, 6.89], [0.0, 5.63, 8.96], [2.0, 7.05, 9.06], [2.0, 8.48, 11.06], [0.0, 9.9, 11.02], [-0.0, 5.64, 13.03], [2.0, 7.06, 13.03], [2.0, 8.47, 15.03], [0.0, 9.88, 15.03], [-0.0, 5.64, 17.02], [2.0, 7.06, 17.02], [2.0, 8.47, 19.02], [0.0, 9.88, 19.02], [-0.02, 5.66, 20.99], [1.98, 7.08, 21.04], [1.99, 8.45, 23.09], [-0.0, 9.86, 23.01], [-0.04, 6.04, 24.55], [1.95, 7.16, 25.17], [-2.0, 3.24, 7.53], [-0.0, 4.36, 6.89], [0.0, 11.28, 8.96], [-2.0, 1.41, 9.06], [-1.99, 2.83, 11.06], [-3.99, 4.25, 11.02], [-0.0, 11.29, 13.03], [-2.0, 1.41, 13.03], [-2.0, 2.82, 15.03], [-3.99, 4.23, 15.03], [-0.0, 11.29, 17.02], [-2.0, 1.41, 17.02], [-2.0, 2.82, 19.02], [-3.99, 4.23, 19.02], [0.0, 11.29, 21.0], [-2.0, 1.42, 21.04], [-1.99, 2.77, 23.11], [-4.0, 4.16, 22.99], [0.02, 11.64, 24.59], [-1.97, 1.49, 25.21], [-11.46, 6.28, 49.11], [-7.57, 7.13, 48.55], [-0.32, 5.14, 47.82], [-4.73, 4.07, 47.91], [-9.85, 7.86, 47.26], [-7.5, 4.97, 46.67], [-0.61, 3.12, 46.07], [-3.66, 5.8, 46.13], [-9.76, 5.7, 45.36], [-5.82, 6.54, 44.81], [-3.31, 3.64, 43.45], [0.64, 4.54, 42.83], [-5.53, 4.36, 42.22], [-8.5, 7.18, 42.07], [-1.7, 5.23, 41.55], [0.71, 2.43, 40.96], [-4.46, 6.13, 40.42], [-8.78, 5.19, 40.27], [-1.64, 3.12, 39.69], [-11.01, 5.9, 39.05], [-7.18, 6.87, 37.73], [-4.56, 4.01, 37.1], [-9.4, 7.59, 36.49], [-0.4, 4.77, 36.35], [-6.9, 4.7, 35.83], [-3.17, 5.66, 35.23], [-9.66, 5.6, 34.7], [-0.68, 2.78, 34.54], [-5.51, 6.35, 33.96], [-2.91, 3.49, 33.33], [0.9, 4.35, 31.98], [-8.42, 7.17, 31.48], [-1.21, 5.11, 30.59], [-5.5, 4.0, 30.66], [-10.74, 7.82, 30.11], [-8.36, 4.87, 29.64], [-1.4, 3.05, 28.82], [-4.64, 5.79, 28.86], [-10.63, 5.57, 28.33], [-6.98, 6.41, 27.86], [-10.13, 10.05, 49.11], [-6.24, 10.89, 48.55], [1.01, 8.9, 47.82], [-3.4, 7.83, 47.91], [-8.52, 11.62, 47.26], [-6.17, 8.74, 46.67], [0.72, 6.88, 46.07], [-2.33, 9.57, 46.13], [-8.43, 9.46, 45.36], [-4.49, 10.3, 44.81], [-1.98, 7.4, 43.45], [1.97, 8.31, 42.83], [-4.2, 8.12, 42.22], [-7.17, 10.95, 42.07], [-0.37, 9.0, 41.55], [2.04, 6.19, 40.96], [-3.12, 9.89, 40.42], [-7.45, 8.96, 40.27], [-0.31, 6.88, 39.69], [-9.68, 9.66, 39.05], [-5.85, 10.63, 37.73], [-3.23, 7.78, 37.1], [-8.07, 11.36, 36.49], [0.93, 8.53, 36.35], [-5.57, 8.47, 35.83], [-1.84, 9.43, 35.23], [-8.33, 9.36, 34.7], [0.65, 6.54, 34.54], [-4.18, 10.11, 33.96], [-1.58, 7.25, 33.33], [2.2, 8.11, 32.01], [-7.06, 10.84, 31.44], [0.13, 8.86, 30.59], [-4.21, 7.8, 30.61], [-9.34, 11.59, 30.12], [-7.1, 8.66, 29.65], [-0.06, 6.8, 28.83], [-3.08, 9.51, 28.84], [-9.3, 9.46, 28.26], [-5.11, 10.28, 27.42], [-8.8, 13.81, 49.11], [-4.91, 14.65, 48.55], [-1.65, 1.38, 47.82], [-2.07, 11.6, 47.91], [-7.18, 15.38, 47.26], [-4.84, 12.5, 46.67], [2.05, 10.64, 46.07], [-1.0, 13.33, 46.13], [-7.1, 13.23, 45.36], [-3.16, 14.07, 44.81], [-0.65, 11.16, 43.45], [-0.69, 0.78, 42.83], [-2.87, 11.89, 42.22], [-5.84, 14.71, 42.07], [-3.03, 1.47, 41.55], [3.37, 9.96, 40.96], [-1.79, 13.65, 40.42], [-6.12, 12.72, 40.27], [1.02, 10.64, 39.69], [-8.35, 13.43, 39.05], [-4.52, 14.4, 37.73], [-1.9, 11.54, 37.1], [-6.74, 15.12, 36.49], [-1.73, 1.01, 36.35], [-4.24, 12.23, 35.83], [-0.51, 13.19, 35.23], [-7.0, 13.12, 34.7], [1.98, 10.31, 34.54], [-2.85, 13.88, 33.96], [-0.25, 11.02, 33.33], [-0.4, 0.6, 31.97], [-5.83, 14.43, 31.52], [-2.52, 1.31, 30.57], [-2.83, 11.55, 30.62], [-8.02, 15.26, 30.17], [-5.62, 12.43, 29.49], [1.25, 10.56, 28.81], [-1.85, 13.31, 28.86], [-7.94, 13.16, 28.28], [-4.1, 14.13, 27.77]], "relaxed_positions_A": [[-5.99, 8.88, 7.53], [-3.99, 10.0, 6.89], [-7.98, 5.63, 8.96], [-5.99, 7.05, 9.06], [-5.99, 8.48, 11.06], [-7.98, 9.9, 11.02], [-7.98, 5.64, 13.03], [-5.99, 7.06, 13.03], [-5.99, 8.47, 15.03], [-7.98, 9.88, 15.03], [-7.98, 5.64, 17.02], [-5.99, 7.06, 17.02], [-5.99, 8.47, 19.02], [-7.98, 9.88, 19.02], [-7.97, 5.64, 21.0], [-5.97, 7.05, 20.98], [-5.91, 8.57, 22.9], [-7.98, 9.89, 22.95], [-7.93, 6.05, 24.46], [-5.91, 7.23, 24.88], [-5.99, 14.53, 7.53], [-7.99, 4.36, 6.89], [-7.98, 11.28, 8.96], [-5.99, 12.7, 9.06], [-5.99, 14.12, 11.06], [-7.98, 15.54, 11.02], [-7.98, 11.29, 13.03], [-5.99, 12.7, 13.03], [-5.99, 14.11, 15.03], [-7.98, 15.52, 15.03], [-7.98, 11.29, 17.02], [-5.99, 12.7, 17.02], [-5.99, 14.11, 19.02], [-7.98, 15.52, 19.02], [-8.0, 11.33, 20.97], [-5.98, 12.7, 21.0], [-5.98, 14.09, 23.01], [-7.98, 15.52, 22.98], [-8.03, 11.69, 24.52], [-6.05, 12.86, 25.06], [-2.0, 8.88, 7.53], [-0.0, 10.0, 6.89], [-3.99, 5.63, 8.96], [-2.0, 7.05, 9.06], [-1.99, 8.48, 11.06], [-3.99, 9.9, 11.02], [-3.99, 5.64, 13.03], [-2.0, 7.06, 13.03], [-2.0, 8.47, 15.03], [-3.99, 9.88, 15.03], [-3.99, 5.64, 17.02], [-2.0, 7.06, 17.02], [-2.0, 8.47, 19.02], [-3.99, 9.88, 19.02], [-3.98, 5.63, 21.01], [-2.01, 7.09, 21.06], [-2.03, 8.47, 23.13], [-3.95, 9.98, 23.05], [-3.93, 6.03, 24.44], [-2.01, 7.17, 25.21], [-5.99, 3.24, 7.53], [-3.99, 4.36, 6.89], [-3.99, 11.28, 8.96], [-2.0, 12.7, 9.06], [-5.99, 2.83, 11.06], [-7.98, 4.25, 11.02], [-3.99, 11.29, 13.03], [-2.0, 12.7, 13.03], [-2.0, 14.11, 15.03], [-7.98, 4.23, 15.03], [-3.99, 11.29, 17.02], [-2.0, 12.7, 17.02], [-2.0, 14.11, 19.02], [-7.98, 4.23, 19.02], [-3.96, 11.31, 21.01], [-1.98, 12.72, 21.04], [-2.01, 14.0, 23.16], [-7.96, 4.19, 22.98], [-4.07, 11.42, 25.06], [-1.98, 12.72, 25.22], [-9.98, 8.88, 7.53], [-7.99, 10.0, 6.89], [-7.98, 16.92, 8.96], [-9.98, 7.05, 9.06], [-9.98, 8.48, 11.06], [0.0, 4.25, 11.02], [0.0, 0.0, 13.03], [-9.98, 7.06, 13.03], [-9.98, 8.47, 15.03], [0.0, 4.23, 15.03], [0.0, 0.0, 17.02], [-9.98, 7.06, 17.02], [-9.98, 8.47, 19.02], [0.0, 4.23, 19.02], [-0.01, 0.01, 20.99], [-9.97, 7.06, 21.02], [-9.96, 8.47, 23.05], [-0.01, 4.22, 22.99], [0.05, 0.38, 24.55], [-9.92, 7.19, 25.1], [1.99, 8.88, 7.53], [-7.99, 15.65, 6.89], [0.0, 5.63, 8.96], [2.0, 7.05, 9.06], [2.0, 8.48, 11.06], [0.0, 9.9, 11.02], [0.0, 5.64, 13.03], [2.0, 7.06, 13.03], [2.0, 8.47, 15.03], [0.0, 9.88, 15.03], [0.0, 5.64, 17.02], [2.0, 7.06, 17.02], [2.0, 8.47, 19.02], [0.0, 9.88, 19.02], [-0.02, 5.66, 20.99], [1.98, 7.08, 21.04], [1.99, 8.45, 23.1], [-0.0, 9.86, 23.0], [-0.03, 6.04, 24.53], [1.95, 7.17, 25.17], [-2.0, 3.24, 7.53], [-0.0, 4.36, 6.89], [0.0, 11.28, 8.96], [-2.0, 1.41, 9.06], [-1.99, 2.83, 11.06], [-3.99, 4.25, 11.02], [0.0, 11.29, 13.03], [-2.0, 1.41, 13.03], [-2.0, 2.82, 15.03], [-3.99, 4.23, 15.03], [0.0, 11.29, 17.02], [-2.0, 1.41, 17.02], [-2.0, 2.82, 19.02], [-3.99, 4.23, 19.02], [0.0, 11.29, 21.0], [-1.99, 1.43, 21.04], [-1.98, 2.76, 23.13], [-3.99, 4.15, 22.99], [0.03, 11.64, 24.59], [-1.95, 1.49, 25.22], [-11.41, 6.26, 49.1], [-7.52, 7.11, 48.55], [-0.27, 5.12, 47.82], [-4.68, 4.05, 47.91], [-9.8, 7.83, 47.26], [-7.45, 4.95, 46.66], [-0.56, 3.1, 46.07], [-3.61, 5.78, 46.13], [-9.71, 5.68, 45.36], [-5.77, 6.52, 44.81], [-3.26, 3.62, 43.45], [0.69, 4.52, 42.83], [-5.48, 4.34, 42.22], [-8.45, 7.16, 42.07], [-1.65, 5.21, 41.55], [0.76, 2.41, 40.96], [-4.41, 6.11, 40.42], [-8.73, 5.17, 40.27], [-1.59, 3.1, 39.69], [-10.96, 5.88, 39.05], [-7.14, 6.85, 37.73], [-4.51, 3.99, 37.1], [-9.35, 7.57, 36.49], [-0.35, 4.75, 36.35], [-6.85, 4.68, 35.83], [-3.12, 5.64, 35.23], [-9.61, 5.58, 34.7], [-0.63, 2.76, 34.54], [-5.46, 6.33, 33.96], [-2.86, 3.47, 33.33], [0.94, 4.34, 32.05], [-8.42, 7.13, 31.48], [-1.19, 5.11, 30.74], [-5.64, 4.06, 30.72], [-10.76, 7.83, 30.15], [-8.39, 4.89, 29.6], [-1.35, 3.03, 28.95], [-4.69, 5.8, 28.91], [-10.68, 5.61, 28.34], [-6.99, 6.44, 27.84], [-10.08, 10.03, 49.1], [-6.19, 10.87, 48.55], [1.06, 8.88, 47.82], [-3.35, 7.81, 47.91], [-8.47, 11.6, 47.26], [-6.12, 8.72, 46.66], [0.77, 6.86, 46.07], [-2.28, 9.55, 46.13], [-8.38, 9.44, 45.36], [-4.44, 10.28, 44.81], [-1.93, 7.38, 43.45], [2.02, 8.29, 42.83], [-4.15, 8.1, 42.22], [-7.12, 10.92, 42.07], [-0.32, 8.98, 41.55], [2.09, 6.17, 40.96], [-3.08, 9.87, 40.42], [-7.4, 8.94, 40.27], [-0.26, 6.86, 39.69], [-9.63, 9.64, 39.05], [-5.8, 10.61, 37.73], [-3.18, 7.76, 37.1], [-8.02, 11.34, 36.49], [0.98, 8.51, 36.35], [-5.52, 8.45, 35.83], [-1.79, 9.41, 35.23], [-8.28, 9.34, 34.7], [0.7, 6.52, 34.54], [-4.13, 10.09, 33.96], [-1.53, 7.23, 33.33], [2.25, 8.11, 32.08], [-7.07, 10.82, 31.44], [0.14, 8.85, 30.71], [-4.29, 7.85, 30.64], [-9.36, 11.58, 30.14], [-7.15, 8.67, 29.68], [-0.04, 6.79, 28.95], [-3.08, 9.51, 28.9], [-9.36, 9.46, 28.3], [-5.06, 10.21, 27.39], [-8.75, 13.79, 49.1], [-4.86, 14.63, 48.55], [-1.6, 1.36, 47.82], [-2.02, 11.58, 47.91], [-7.13, 15.36, 47.26], [-4.79, 12.48, 46.66], [2.1, 10.62, 46.07], [-0.95, 13.31, 46.13], [-7.05, 13.21, 45.36], [-3.11, 14.05, 44.81], [-0.6, 11.14, 43.45], [-0.64, 0.76, 42.83], [-2.82, 11.87, 42.22], [-5.79, 14.69, 42.07], [-2.98, 1.45, 41.55], [3.42, 9.94, 40.96], [-1.74, 13.63, 40.42], [-6.07, 12.7, 40.27], [1.07, 10.62, 39.69], [-8.3, 13.41, 39.05], [-4.47, 14.38, 37.73], [-1.85, 11.52, 37.1], [-6.69, 15.1, 36.49], [-1.68, 0.99, 36.35], [-4.19, 12.21, 35.83], [-0.46, 13.17, 35.23], [-6.95, 13.1, 34.7], [2.03, 10.29, 34.54], [-2.8, 13.86, 33.96], [-0.2, 11.0, 33.33], [-0.33, 0.57, 32.03], [-5.79, 14.42, 31.47], [-2.49, 1.3, 30.71], [-2.94, 11.6, 30.67], [-8.03, 15.28, 30.17], [-5.66, 12.46, 29.5], [1.31, 10.55, 28.93], [-1.93, 13.35, 28.92], [-7.99, 13.18, 28.3], [-4.16, 14.12, 27.74]], "largest_force_eV_per_A": 0.023}, "run_times": ["structure search with the learned potential PET-MAD and D3 (260 atoms): 548 s on 16 vCPUs (AMD EPYC).", "r²SCAN+rVV10 potentials and edges of a bulk crystal in our DFT code, 2 runs (2 to 10 atoms): 5 to 6 s each on 16 vCPUs (AMD EPYC, Intel Xeon).", "HSE06 band edges of a bulk crystal in our DFT code, 2 runs (2 to 10 atoms): 6 to 19 s each on 16 vCPUs (AMD EPYC).", "r²SCAN+rVV10 relaxation of a slab in our DFT code (260 atoms): 1,000 s on 60 vCPUs (Intel Xeon).", "r²SCAN+rVV10 single point of a slab in our DFT code (260 atoms): 328 s on 60 vCPUs (AMD EPYC).", "r²SCAN+rVV10 relaxation of a slab in our DFT code, 2 runs (120 to 140 atoms): 131 to 511 s each on 16 vCPUs (AMD EPYC).", "r²SCAN+rVV10 single point of a slab in our DFT code, 2 runs (120 to 140 atoms): 122 to 152 s each on 16 vCPUs (AMD EPYC, Intel Xeon).", "r²SCAN+rVV10 relaxation of a slab in our DFT code, with no result as it stopped with an error, 2 runs: 325 s each on 16 vCPUs (AMD EPYC).", "r²SCAN+rVV10 single point of a slab in our DFT code, with no result as it stopped with an error, 2 runs: 326 to 493 s each on 16 vCPUs (AMD EPYC)."]}